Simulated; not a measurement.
{"formula": "Ba4Bi2O9", "space_group": "P-1", "property": "Bader charges", "method": {"name": "r²SCAN, with Bader's analysis of the density", "program": "our DFT code", "known_error": "In our tests on over 100 crystals, our DFT code's and VASP's mean charges of an element differed by 0.01 e in the median, and by about 0.3 e at most, in perchlorates, where our DFT code's match a calculation with all the electrons."}, "notes": ["Sites are numbered by element in the order of the structure's list, and are given only where an element's atoms differ by 0.05 e or more.", "A Bader charge is not an oxidation state: in a salt it's usually smaller, and in an alloy it also counts how the atoms share the space.", "Our own script averages the atoms' charges, and gives any maximum of the density on a bond between two like atoms of a non-metal or metalloid to those atoms.", "The values leave out spin–orbit coupling.", "The remaining notes are on the crystal's structure and ground state.", "The gap in r²SCAN is typically 20 to 30% too narrow, by our tests."], "structure": {"cell": {"a": 6.242, "b": 8.797, "c": 11.012, "alpha": 113.94, "beta": 105.86, "gamma": 90.93}, "sites": [["Ba", "2i", 0.151, 0.3879, 0.3097], ["Ba", "2i", 0.1507, 0.9104, 0.3111], ["Ba", "2i", 0.3263, 0.3265, 0.6594], ["Ba", "2i", 0.4948, 0.7435, 0.9952], ["Bi", "1a", 0, 0, 0], ["Bi", "1c", 0, 0.5, 0], ["Bi", "2i", 0.3484, 0.8445, 0.6771], ["O", "2i", 0.0547, 0.7604, 1.0048], ["O", "2i", 0.0675, 0.8115, 0.5141], ["O", "2i", 0.1261, 0.9347, 0.8263], ["O", "2i", 0.2238, 0.425, 0.8883], ["O", "2i", 0.2553, 0.5732, 0.1871], ["O", "2i", 0.2858, 0.6229, 0.687], ["O", "2i", 0.3267, 0.112, 0.1364], ["O", "2i", 0.4318, 0.2324, 0.4375], ["O", "2i", 0.4349, 0.0906, 0.7291]], "relaxed_in": "r²SCAN", "starting_structure": "a guess, made by putting other elements into another crystal's structure, and relaxing or resizing it with learned potentials"}, "values": {"mean_charges_e": {"Ba": 1.59, "Bi": 2.51, "O": -1.27}, "charges_of_unlike_sites_e": {"O1": -1.28, "O2": -1.3, "O3": -1.26, "O4": -1.26, "O5": -1.27, "O6": -1.24, "O7": -1.24, "O8": -1.31, "O9": -1.24}, "mean_basin_volumes_Å3": {"Ba": 24.3, "Bi": 13.0, "O": 15.5}}, "ground_state": {"method": "r²SCAN", "program": "our DFT code", "energy_above_hull_meV_per_atom": 0, "magnetic_order": "none"}, "run_times": {"this_property": ["Our DFT code, r²SCAN single point with Bader charges (30 atoms, 84 k-points): 22 s on 16 vCPUs (AMD EPYC)."]}}